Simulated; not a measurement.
{"series": "Interstitials at the intrinsic stacking fault on (1 1 1) in zinc-blende GaP", "what_changes": "the guest", "about": "These values are gathered from the members' own records, and the series may have further members that aren't given here. A pair of members is compared in the methods that have both. The methods disagree on it if two put it in opposite orders, each by more than any stated margin, and it's otherwise too close to tell if one is within that margin. Signs are counted likewise. A percentage is null where the mean size is within the margin. Agreement between methods doesn't show that they're right.", "quantities": [{"quantity": "the segregation energy on the lowest site found in the fault's own layers, in eV", "methods_and_checks": [{"for": ["interstitial H, at a charge of +1", "interstitial Li, at a charge of +1", "interstitial Na, at a charge of +1", "interstitial Cu, at a charge of +1"], "about": "Each energy is against a site far from the fault, and is negative where the fault binds the guest. The fault is polar: in r²SCAN an electron's potential energy steps by −0.003 eV across it, as the height rises towards the cation face. So a positive guest lies 0.003 eV higher anywhere above the fault, until free carriers screen the step. Its energies are shifted to count from the crystal on the other side, with the repeated cell's own field taken out. Every method takes r²SCAN's step, so they agree more than they otherwise would. r²SCAN relaxed a member in VASP 6.6.1, with plane waves and PAW, and any other functional is a single point on that structure, scaled to its own volume but for HSE06, which had one k-point and adds r²SCAN's change from that to its mesh. No segregation energy has been checked against a measurement. Any checks and tests that are quoted were made in another program, our DFT code, on like cells. On 33 cases in semiconductors, the two programs' segregation energies differed on average by 0.005 eV (2%) in r²SCAN and 0.004 (2%) in HSE06, and at most by 0.04 of 1.5 eV."}, {"for": ["interstitial He, neutral"], "about": "Each energy is against a site far from the fault, and is negative where the fault binds the guest. r²SCAN relaxed a member in VASP 6.6.1, with plane waves and PAW, and any other functional is a single point on that structure, scaled to its own volume but for HSE06, which had one k-point and adds r²SCAN's change from that to its mesh. No segregation energy has been checked against a measurement. Any checks and tests that are quoted were made in another program, our DFT code, on like cells. On 33 cases in semiconductors, the two programs' segregation energies differed on average by 0.005 eV (2%) in r²SCAN and 0.004 (2%) in HSE06, and at most by 0.04 of 1.5 eV."}], "members": [{"member": "interstitial H, at a charge of +1", "r2SCAN": -0.055, "HSE06": -0.059, "PBEsol": -0.056}, {"member": "interstitial He, neutral", "r2SCAN": -0.225, "HSE06": -0.219, "PBEsol": -0.206}, {"member": "interstitial Li, at a charge of +1", "r2SCAN": -0.005, "HSE06": 0.009, "PBEsol": -0.027}, {"member": "interstitial Na, at a charge of +1", "r2SCAN": -0.548, "HSE06": -0.554, "PBEsol": -0.529}, {"member": "interstitial Cu, at a charge of +1", "r2SCAN": 0.026, "HSE06": 0.112, "PBEsol": 0.086}], "agreement": {"margin": 0.01, "all methods": {"on_each_member's_sign": {"agree": 4, "disagree": 0, "too_close_to_tell": 1}, "on_each_pair's_order": {"agree": 10, "disagree": 0}}, "HSE06 against r2SCAN": {"on_each_member's_sign": {"agree": 4, "disagree": 0, "too_close_to_tell": 1}, "on_each_pair's_order": {"agree": 10, "disagree": 0}, "mean_difference": 0.0192, "mean_absolute_difference_as_percent_of_the_mean_size": 13.5, "mean_absolute_difference_in_changes_between_members_as_percent_of_their_mean_size": 14.8}, "PBEsol against r2SCAN": {"on_each_member's_sign": {"agree": 4, "disagree": 0, "too_close_to_tell": 1}, "on_each_pair's_order": {"agree": 10, "disagree": 0}, "mean_difference": 0.015, "mean_absolute_difference_as_percent_of_the_mean_size": 14.1, "mean_absolute_difference_in_changes_between_members_as_percent_of_their_mean_size": 13.5}}}]}